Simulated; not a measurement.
{"what_changes": "the co-reactant", "about": "These values are gathered from the members' own records, and the series may have further members that aren't given here. A pair of members is compared in the methods that have both. The methods disagree on it if two put it in opposite orders, each by more than any stated margin, and it's otherwise too close to tell if one is within that margin. Signs are counted likewise. A percentage is null where the mean size is within the margin. Agreement between methods doesn't show that they're right.", "quantities": [{"quantity": "the lowest temperature at which the film grows, limited or not, in K", "methods_and_checks": ["Our own mean-field simulations of thermal ALD on one face of the film, every 25 °C from 50 to 650 °C, with rate constants from plane-wave DFT: rev-vdW-DF2's structures and vibrations, and each functional's single points. The model has only the film's own surface and buries free carbon only where a quantity says so, so it can miss the decomposition that ends a real window. It assumes that by-products never return, so that an uphill cycle can run, that a dose of Si or B limits itself, and that just one layer of a compound film can react in a cycle, and mixes freely. It also assumes that H and a co-reactant's own species don't crowd the precursor's, though in DFT's layers they do. Many windows rest on that, so a note gives rev-vdW-DF2's value with shared crowding where it differs. Each cycle has its own list of steps, whose choice can change a carbon-bearing precursor's growth hundreds of times, and decide whether there is any. A full layer can jam, since a step's products need their whole size in it, which can give a false lack of growth. Growth counts as the film's where it's near its composition, the precursor doesn't go on depositing with its residues, and no one foreign solid stays favoured, with over one atom a nm² of its foreign elements on the face, through all the doses (in unlimited growth, the precursor's) of the last cycle, or of most of the last ones where they swing. One usually is after some dose, so a real film may be impure. Growth doesn't count as self-limited where a longer dose of the precursor, or of a co-reactant with Al or Zn, was found to raise the deposit steeply, to several layers. All four functionals put every checked deposition from a halide, a carbonyl or RuO4 too far uphill, by about half of its enthalpy's mean size, so a lack of growth, or etching, may be false even where they agree. This model missed our pass mark against published processes (70% of each outcome right, and temperatures within 50 K, better than guessing their median and 75% in order). So did an earlier version, whose cases guided its changes. It ran at its own doses, on flat faces, and is fitted to no case, but wasn't built blind to any. Growth counted, self-limited or not, at any temperature that the paper tried, unless one foreign solid stayed favoured. The figures are rev-vdW-DF2's. Its new cases are too few for a pass. Of 6 processes that grew the metal, it grew it in 3, but all of those are just old cases with one more dose. In 6 that grew an oxide or a nitride, it grew no metal, but nothing else either. For 7 precursors, its temperatures of decomposition were a mean 219 K from the published ones (42% of the absolute temperature; +162 K with its sign), or 120 K (23%; +40 K) if their carbon can become graphite, against 85 K for guessing their median. Many of the published ones are only upper bounds, and one is disputed. On the old cases, which are no test of the changes, it grew the metal in 19 of the 24 that did (RPBE in 4, and rev-vdW-DF2 in 2 if every adsorbate crowds every other), and wrongly in 3 of the 11 that didn't. It was off by 78 K (16%; +58 K) in 18 lowest reported temperatures of growth, against 47 K for guessing, and by 267 K (50%; +255 K) in 8 of decomposition, or 126 K (24%; +37 K) with graphite, against 86 K. Temperatures outside 50 to 650 °C count as those ends, and without graphite 9 of the 15 precursors didn't decompose below 650 °C. Most of the processes that grew the metal burn the ligands of Ru, Rh or Ir, and none confirms the model's growth from a chloride, or of a silicide or an aluminide. The model also missed our pass mark on published processes for Co, Cu, Ni, Pt, W and four nitrides, with no silicide or aluminide among them. They were listed beforehand, but the model was then changed after runs on closely related cycles, and a few weren't calculated. In rev-vdW-DF2 it grew the metal in 13 of 15 that did (7 if every adsorbate crowds every other, and 4 in RPBE), though two of those were only a Cu precursor's own decomposition. The count stayed at 13 until more of nitrogen's steps were added, which made it 14, but that came after these results had been seen, so the gain is no test. It grew the metal in just 2 of 12 more that had been set aside as poorer tests. It grew a conducting nitride in 2 of 10 that did, and only from 450 °C. Of 28 that gave an oxide, another nitride or nothing, it wrongly grew the conductor in 11 (4 with that crowding), and nothing in 14. With O₂ or O₃ as the only co-reactant, all 12 processes of Co, Cu, Ni and W really gave oxides, but it gave the metal in 7. It was off by a mean 122 K (23% of the absolute temperature; +89 K with its sign) in 11 lowest reported temperatures of growth, most of all on the nitrides, against 79 K for guessing their median. In 11 temperatures of decomposition, many only bounds and none on Cu or Ni, it was off by 264 K (51%; +264 K), or 135 K (26%; +84 K) with graphite, against 66 K. Those figures count as 650 °C the 2 that didn't grow below that, and the 7 that didn't decompose (1 with graphite)."], "members": [{"member": "Al(CH3)3", "note": "None up to 923 K in rev-vdW-DF2, r²SCAN+rVV10, optB88-vdW and RPBE. The cycles already deposit from 748 K in rev-vdW-DF2 (solid C), 698 K in optB88-vdW (solid C) and 748 K in RPBE (solid C), and only the favouring of that solid keeps this from counting. How much of it would form wasn't calculated. The precursor's carbon has no sink in the model's main runs, so any that stays shuts the face, and limits the growth by assumption. A lack of deposition by the precursor alone, or a window's upper end, is therefore no sign that it's stable. RhCl3 (which is assumed to be as volatile as RhI3) leaves as fast as its vapour pressure in the model allows at 475 to 575 °C in rev-vdW-DF2; 550 to 650 °C in r²SCAN+rVV10; 525 to 650 °C in optB88-vdW. That rate is an upper bound, and the pressure can be several powers of ten off, so any etching, onset or end of growth there is unsure. A functional was run so long at one temperature at most, so growth may start late at others too. Near or below the simulated amounts of C*, DFT's layers rebuild the face or react, so their saturation is unsure, and a real face may go on reacting."}, {"member": "B2H6", "note": "Perhaps lower in RPBE. With shared crowding, none. The cycles already deposit from 348 K in rev-vdW-DF2 (solid Rh5B4), 348 K in r²SCAN+rVV10 (solid RhB) and 323 K in optB88-vdW (solid RhB), and only the favouring of that solid keeps this from counting. How much of it would form wasn't calculated. The model keeps such atoms on top, for another dose to remove, so a real film may be less pure, or that solid. The precursor's carbon has no sink in the model's main runs, so any that stays shuts the face, and limits the growth by assumption. A lack of deposition by the precursor alone, or a window's upper end, is therefore no sign that it's stable. RhCl3 (which is assumed to be as volatile as RhI3) leaves as fast as its vapour pressure in the model allows at 475 to 575 °C in rev-vdW-DF2; 550 to 650 °C in r²SCAN+rVV10; 525 to 650 °C in optB88-vdW. That rate is an upper bound, and the pressure can be several powers of ten off, so any etching, onset or end of growth there is unsure. It may be saturated, since one layer of Si or B can reduce about 70. Near or below the simulated amounts of B*, DFT's layers rebuild the face or react, so their saturation is unsure, and a real face may go on reacting.", "rev-vdW-DF2": 373.0, "r²SCAN+rVV10": 423.0, "optB88-vdW": 373.0, "RPBE": 323.0}, {"member": "CH3OH", "note": "The precursor's carbon has no sink in the model's main runs, so any that stays shuts the face, and limits the growth by assumption. A lack of deposition by the precursor alone, or a window's upper end, is therefore no sign that it's stable. RhCl3 (which is assumed to be as volatile as RhI3) leaves as fast as its vapour pressure in the model allows at 475 to 575 °C in rev-vdW-DF2; 550 to 650 °C in r²SCAN+rVV10; 525 to 650 °C in optB88-vdW. That rate is an upper bound, and the pressure can be several powers of ten off, so any etching, onset or end of growth there is unsure.", "rev-vdW-DF2": 473.0, "r²SCAN+rVV10": 523.0, "optB88-vdW": 473.0, "RPBE": 448.0}, {"member": "H2", "note": "Perhaps lower in optB88-vdW and RPBE. The precursor's carbon has no sink in the model's main runs, so any that stays shuts the face, and limits the growth by assumption. A lack of deposition by the precursor alone, or a window's upper end, is therefore no sign that it's stable. RhCl3 (which is assumed to be as volatile as RhI3) leaves as fast as its vapour pressure in the model allows at 475 to 575 °C in rev-vdW-DF2; 550 to 650 °C in r²SCAN+rVV10; 525 to 650 °C in optB88-vdW. That rate is an upper bound, and the pressure can be several powers of ten off, so any etching, onset or end of growth there is unsure.", "rev-vdW-DF2": 348.0, "r²SCAN+rVV10": 348.0, "optB88-vdW": 323.0, "RPBE": 323.0}, {"member": "H2O", "note": "With shared crowding, 473 K. The precursor's carbon has no sink in the model's main runs, so any that stays shuts the face, and limits the growth by assumption. A lack of deposition by the precursor alone, or a window's upper end, is therefore no sign that it's stable. RhCl3 (which is assumed to be as volatile as RhI3) leaves as fast as its vapour pressure in the model allows at 475 to 575 °C in rev-vdW-DF2; 550 to 650 °C in r²SCAN+rVV10; 525 to 650 °C in optB88-vdW. That rate is an upper bound, and the pressure can be several powers of ten off, so any etching, onset or end of growth there is unsure. Near or below the simulated amounts of O*, DFT's layers rebuild the face or react, so their saturation is unsure, and a real face may go on reacting.", "rev-vdW-DF2": 423.0, "r²SCAN+rVV10": 423.0, "optB88-vdW": 448.0, "RPBE": 448.0}, {"member": "HCOOH", "note": "With shared crowding, 473 K. The precursor's carbon has no sink in the model's main runs, so any that stays shuts the face, and limits the growth by assumption. A lack of deposition by the precursor alone, or a window's upper end, is therefore no sign that it's stable. RhCl3 (which is assumed to be as volatile as RhI3) leaves as fast as its vapour pressure in the model allows at 475 to 575 °C in rev-vdW-DF2; 550 to 650 °C in r²SCAN+rVV10; 525 to 650 °C in optB88-vdW. That rate is an upper bound, and the pressure can be several powers of ten off, so any etching, onset or end of growth there is unsure. ", "rev-vdW-DF2": 373.0, "r²SCAN+rVV10": 348.0, "optB88-vdW": 348.0, "RPBE": 448.0}, {"member": "N2H4", "note": "Perhaps lower in optB88-vdW. With shared crowding, 373 K. Its outcome depends on steps whose tops weren't found. The precursor's carbon has no sink in the model's main runs, so any that stays shuts the face, and limits the growth by assumption. A lack of deposition by the precursor alone, or a window's upper end, is therefore no sign that it's stable. RhCl3 (which is assumed to be as volatile as RhI3) leaves as fast as its vapour pressure in the model allows at 475 to 575 °C in rev-vdW-DF2; 550 to 650 °C in r²SCAN+rVV10; 525 to 650 °C in optB88-vdW. That rate is an upper bound, and the pressure can be several powers of ten off, so any etching, onset or end of growth there is unsure.", "rev-vdW-DF2": 348.0, "r²SCAN+rVV10": 348.0, "optB88-vdW": 323.0, "RPBE": 423.0}, {"member": "NH3", "note": "With shared crowding, 473 K. Its outcome depends on steps whose tops weren't found. The precursor's carbon has no sink in the model's main runs, so any that stays shuts the face, and limits the growth by assumption. A lack of deposition by the precursor alone, or a window's upper end, is therefore no sign that it's stable. RhCl3 (which is assumed to be as volatile as RhI3) leaves as fast as its vapour pressure in the model allows at 475 to 575 °C in rev-vdW-DF2; 550 to 650 °C in r²SCAN+rVV10; 525 to 650 °C in optB88-vdW. That rate is an upper bound, and the pressure can be several powers of ten off, so any etching, onset or end of growth there is unsure. Near or below the simulated amounts of N*, DFT's layers rebuild the face or react, so their saturation is unsure, and a real face may go on reacting.", "rev-vdW-DF2": 448.0, "r²SCAN+rVV10": 448.0, "optB88-vdW": 423.0, "RPBE": 448.0}, {"member": "O2", "note": "The model keeps such atoms on top, for another dose to remove, so a real film may be less pure, or that solid. The precursor's carbon has no sink in the model's main runs, so any that stays shuts the face, and limits the growth by assumption. A lack of deposition by the precursor alone, or a window's upper end, is therefore no sign that it's stable. RhCl3 (which is assumed to be as volatile as RhI3) or RhO2 leaves as fast as its vapour pressure in the model allows at 475 to 575 °C in rev-vdW-DF2; 550 to 650 °C in r²SCAN+rVV10; 525 to 650 °C in optB88-vdW; 350 to 425 °C in RPBE. That rate is an upper bound, and the pressure can be several powers of ten off, so any etching, onset or end of growth there is unsure. Near or below the simulated amounts of O*, DFT's layers rebuild the face or react, so their saturation is unsure, and a real face may go on reacting.", "rev-vdW-DF2": 448.0, "r²SCAN+rVV10": 473.0, "optB88-vdW": 473.0, "RPBE": 423.0}, {"member": "O2 and then H2", "note": "Perhaps lower in rev-vdW-DF2, r²SCAN+rVV10, optB88-vdW and RPBE. The model keeps such atoms on top, for another dose to remove, so a real film may be less pure, or that solid. The precursor's carbon has no sink in the model's main runs, so any that stays shuts the face, and limits the growth by assumption. A lack of deposition by the precursor alone, or a window's upper end, is therefore no sign that it's stable. RhCl3 (which is assumed to be as volatile as RhI3) or RhO2 leaves as fast as its vapour pressure in the model allows at 475 to 575 °C in rev-vdW-DF2; 550 to 650 °C in r²SCAN+rVV10; 525 to 650 °C in optB88-vdW; 350 to 425 °C in RPBE. That rate is an upper bound, and the pressure can be several powers of ten off, so any etching, onset or end of growth there is unsure. Near or below the simulated amounts of O*, DFT's layers rebuild the face or react, so their saturation is unsure, and a real face may go on reacting.", "rev-vdW-DF2": 323.0, "r²SCAN+rVV10": 323.0, "optB88-vdW": 323.0, "RPBE": 323.0}, {"member": "O3", "note": "The model keeps such atoms on top, for another dose to remove, so a real film may be less pure, or that solid. The precursor's carbon has no sink in the model's main runs, so any that stays shuts the face, and limits the growth by assumption. A lack of deposition by the precursor alone, or a window's upper end, is therefore no sign that it's stable. RhCl3 (which is assumed to be as volatile as RhI3) or RhO2 leaves as fast as its vapour pressure in the model allows at 475 to 575 °C in rev-vdW-DF2; 550 to 650 °C in r²SCAN+rVV10; 525 to 650 °C in optB88-vdW; 350 to 450 °C in RPBE. That rate is an upper bound, and the pressure can be several powers of ten off, so any etching, onset or end of growth there is unsure. Near or below the simulated amounts of O*, DFT's layers rebuild the face or react, so their saturation is unsure, and a real face may go on reacting.", "rev-vdW-DF2": 448.0, "r²SCAN+rVV10": 473.0, "optB88-vdW": 473.0, "RPBE": 423.0}, {"member": "O3 and then H2", "note": "Perhaps lower in rev-vdW-DF2, r²SCAN+rVV10, optB88-vdW and RPBE. The model keeps such atoms on top, for another dose to remove, so a real film may be less pure, or that solid. The precursor's carbon has no sink in the model's main runs, so any that stays shuts the face, and limits the growth by assumption. A lack of deposition by the precursor alone, or a window's upper end, is therefore no sign that it's stable. RhCl3 (which is assumed to be as volatile as RhI3) or RhO2 leaves as fast as its vapour pressure in the model allows at 475 to 575 °C in rev-vdW-DF2; 550 to 650 °C in r²SCAN+rVV10; 525 to 650 °C in optB88-vdW; 350 to 450 °C in RPBE. That rate is an upper bound, and the pressure can be several powers of ten off, so any etching, onset or end of growth there is unsure. Near or below the simulated amounts of O*, DFT's layers rebuild the face or react, so their saturation is unsure, and a real face may go on reacting.", "rev-vdW-DF2": 323.0, "r²SCAN+rVV10": 323.0, "optB88-vdW": 323.0, "RPBE": 323.0}, {"member": "Si2H6", "note": "With shared crowding, none. The cycles already deposit from 348 K in rev-vdW-DF2 (solid RhSi), 348 K in r²SCAN+rVV10 (solid RhSi), 323 K in optB88-vdW (solid RhSi) and 323 K in RPBE (solid RhSi), and only the favouring of that solid keeps this from counting. How much of it would form wasn't calculated. The precursor's carbon has no sink in the model's main runs, so any that stays shuts the face, and limits the growth by assumption. A lack of deposition by the precursor alone, or a window's upper end, is therefore no sign that it's stable. RhCl3 (which is assumed to be as volatile as RhI3) leaves as fast as its vapour pressure in the model allows at 475 to 575 °C in rev-vdW-DF2; 550 to 650 °C in r²SCAN+rVV10; 525 to 650 °C in optB88-vdW. That rate is an upper bound, and the pressure can be several powers of ten off, so any etching, onset or end of growth there is unsure. It may be saturated, since one layer of Si or B can reduce about 70. At 75 °C in optB88-vdW the cycles don't settle, but swing, and their mean is given. Such swings need the model's uniform layer, and may not be real.", "rev-vdW-DF2": 523.0, "r²SCAN+rVV10": 573.0, "optB88-vdW": 498.0, "RPBE": 448.0}, {"member": "SiH4", "note": "With shared crowding, none. The cycles already deposit from 323 K in rev-vdW-DF2 (solid Si), 348 K in r²SCAN+rVV10 (solid Rh3Si4), 323 K in optB88-vdW (solid RhSi) and 323 K in RPBE (solid Rh3Si4), and only the favouring of that solid keeps this from counting. How much of it would form wasn't calculated. The precursor's carbon has no sink in the model's main runs, so any that stays shuts the face, and limits the growth by assumption. A lack of deposition by the precursor alone, or a window's upper end, is therefore no sign that it's stable. RhCl3 (which is assumed to be as volatile as RhI3) leaves as fast as its vapour pressure in the model allows at 475 to 575 °C in rev-vdW-DF2; 550 to 650 °C in r²SCAN+rVV10; 525 to 650 °C in optB88-vdW. That rate is an upper bound, and the pressure can be several powers of ten off, so any etching, onset or end of growth there is unsure. It may be saturated, since one layer of Si or B can reduce about 70. At 50 °C in RPBE the cycles don't settle, but swing, and their mean is given. Such swings need the model's uniform layer, and may not be real.", "rev-vdW-DF2": 523.0, "r²SCAN+rVV10": 573.0, "optB88-vdW": 498.0, "RPBE": 448.0}], "agreement": {"margin": 25.0, "all methods but RPBE": {"on_each_member's_sign": {"agree": 13, "disagree": 0}, "on_each_pair's_order": {"agree": 46, "disagree": 0, "too_close_to_tell": 32}}, "all methods": {"on_each_member's_sign": {"agree": 13, "disagree": 0}, "on_each_pair's_order": {"agree": 26, "disagree": 2}}, "r²SCAN+rVV10 against rev-vdW-DF2": {"on_each_member's_sign": {"agree": 13, "disagree": 0}, "on_each_pair's_order": {"agree": 53, "disagree": 0, "too_close_to_tell": 25}, "mean_difference": 17.3, "mean_absolute_difference_as_percent_of_the_mean_size": 5.1, "mean_absolute_difference_in_changes_between_members_as_percent_of_their_mean_size": 34.9}, "optB88-vdW against rev-vdW-DF2": {"on_each_member's_sign": {"agree": 13, "disagree": 0}, "on_each_pair's_order": {"agree": 48, "disagree": 0, "too_close_to_tell": 30}, "mean_difference": -5.77, "mean_absolute_difference_as_percent_of_the_mean_size": 4.2, "mean_absolute_difference_in_changes_between_members_as_percent_of_their_mean_size": 27.9}, "RPBE against rev-vdW-DF2": {"on_each_member's_sign": {"agree": 13, "disagree": 0}, "on_each_pair's_order": {"agree": 30, "disagree": 0, "too_close_to_tell": 48}, "mean_difference": -9.62, "mean_absolute_difference_as_percent_of_the_mean_size": 8.8, "mean_absolute_difference_in_changes_between_members_as_percent_of_their_mean_size": 65.1}}}, {"quantity": "the width of the film's window of self-limited growth up to 400 °C, in K (25 for each temperature in it)", "methods_and_checks": ["Our own mean-field simulations of thermal ALD on one face of the film, every 25 °C from 50 to 650 °C, with rate constants from plane-wave DFT: rev-vdW-DF2's structures and vibrations, and each functional's single points. The model has only the film's own surface and buries free carbon only where a quantity says so, so it can miss the decomposition that ends a real window. It assumes that by-products never return, so that an uphill cycle can run, that a dose of Si or B limits itself, and that just one layer of a compound film can react in a cycle, and mixes freely. It also assumes that H and a co-reactant's own species don't crowd the precursor's, though in DFT's layers they do. Many windows rest on that, so a note gives rev-vdW-DF2's value with shared crowding where it differs. Each cycle has its own list of steps, whose choice can change a carbon-bearing precursor's growth hundreds of times, and decide whether there is any. A full layer can jam, since a step's products need their whole size in it, which can give a false lack of growth. Growth counts as the film's where it's near its composition, the precursor doesn't go on depositing with its residues, and no one foreign solid stays favoured, with over one atom a nm² of its foreign elements on the face, through all the doses (in unlimited growth, the precursor's) of the last cycle, or of most of the last ones where they swing. One usually is after some dose, so a real film may be impure. Growth doesn't count as self-limited where a longer dose of the precursor, or of a co-reactant with Al or Zn, was found to raise the deposit steeply, to several layers. All four functionals put every checked deposition from a halide, a carbonyl or RuO4 too far uphill, by about half of its enthalpy's mean size, so a lack of growth, or etching, may be false even where they agree. This model missed our pass mark against published processes (70% of each outcome right, and temperatures within 50 K, better than guessing their median and 75% in order). So did an earlier version, whose cases guided its changes. It ran at its own doses, on flat faces, and is fitted to no case, but wasn't built blind to any. Growth counted, self-limited or not, at any temperature that the paper tried, unless one foreign solid stayed favoured. The figures are rev-vdW-DF2's. Its new cases are too few for a pass. Of 6 processes that grew the metal, it grew it in 3, but all of those are just old cases with one more dose. In 6 that grew an oxide or a nitride, it grew no metal, but nothing else either. For 7 precursors, its temperatures of decomposition were a mean 219 K from the published ones (42% of the absolute temperature; +162 K with its sign), or 120 K (23%; +40 K) if their carbon can become graphite, against 85 K for guessing their median. Many of the published ones are only upper bounds, and one is disputed. On the old cases, which are no test of the changes, it grew the metal in 19 of the 24 that did (RPBE in 4, and rev-vdW-DF2 in 2 if every adsorbate crowds every other), and wrongly in 3 of the 11 that didn't. It was off by 78 K (16%; +58 K) in 18 lowest reported temperatures of growth, against 47 K for guessing, and by 267 K (50%; +255 K) in 8 of decomposition, or 126 K (24%; +37 K) with graphite, against 86 K. Temperatures outside 50 to 650 °C count as those ends, and without graphite 9 of the 15 precursors didn't decompose below 650 °C. Most of the processes that grew the metal burn the ligands of Ru, Rh or Ir, and none confirms the model's growth from a chloride, or of a silicide or an aluminide. The model also missed our pass mark on published processes for Co, Cu, Ni, Pt, W and four nitrides, with no silicide or aluminide among them. They were listed beforehand, but the model was then changed after runs on closely related cycles, and a few weren't calculated. In rev-vdW-DF2 it grew the metal in 13 of 15 that did (7 if every adsorbate crowds every other, and 4 in RPBE), though two of those were only a Cu precursor's own decomposition. The count stayed at 13 until more of nitrogen's steps were added, which made it 14, but that came after these results had been seen, so the gain is no test. It grew the metal in just 2 of 12 more that had been set aside as poorer tests. It grew a conducting nitride in 2 of 10 that did, and only from 450 °C. Of 28 that gave an oxide, another nitride or nothing, it wrongly grew the conductor in 11 (4 with that crowding), and nothing in 14. With O₂ or O₃ as the only co-reactant, all 12 processes of Co, Cu, Ni and W really gave oxides, but it gave the metal in 7. It was off by a mean 122 K (23% of the absolute temperature; +89 K with its sign) in 11 lowest reported temperatures of growth, most of all on the nitrides, against 79 K for guessing their median. In 11 temperatures of decomposition, many only bounds and none on Cu or Ni, it was off by 264 K (51%; +264 K), or 135 K (26%; +84 K) with graphite, against 66 K. Those figures count as 650 °C the 2 that didn't grow below that, and the 7 that didn't decompose (1 with graphite)."], "members": [{"member": "Al(CH3)3", "note": "The precursor's carbon has no sink in the model's main runs, so any that stays shuts the face, and limits the growth by assumption. A lack of deposition by the precursor alone, or a window's upper end, is therefore no sign that it's stable. RhCl3 (which is assumed to be as volatile as RhI3) leaves as fast as its vapour pressure in the model allows at 475 to 575 °C in rev-vdW-DF2; 550 to 650 °C in r²SCAN+rVV10; 525 to 650 °C in optB88-vdW. That rate is an upper bound, and the pressure can be several powers of ten off, so any etching, onset or end of growth there is unsure. A functional was run so long at one temperature at most, so growth may start late at others too. Near or below the simulated amounts of C*, DFT's layers rebuild the face or react, so their saturation is unsure, and a real face may go on reacting.", "rev-vdW-DF2": 0.0, "r²SCAN+rVV10": 0.0, "optB88-vdW": 0.0, "RPBE": 0.0}, {"member": "B2H6", "note": "With shared crowding, 0 K. The model keeps such atoms on top, for another dose to remove, so a real film may be less pure, or that solid. The precursor's carbon has no sink in the model's main runs, so any that stays shuts the face, and limits the growth by assumption. A lack of deposition by the precursor alone, or a window's upper end, is therefore no sign that it's stable. RhCl3 (which is assumed to be as volatile as RhI3) leaves as fast as its vapour pressure in the model allows at 475 to 575 °C in rev-vdW-DF2; 550 to 650 °C in r²SCAN+rVV10; 525 to 650 °C in optB88-vdW. That rate is an upper bound, and the pressure can be several powers of ten off, so any etching, onset or end of growth there is unsure. It may be saturated, since one layer of Si or B can reduce about 70. Near or below the simulated amounts of B*, DFT's layers rebuild the face or react, so their saturation is unsure, and a real face may go on reacting.", "rev-vdW-DF2": 25.0, "r²SCAN+rVV10": 0.0, "optB88-vdW": 25.0}, {"member": "CH3OH", "note": "The precursor's carbon has no sink in the model's main runs, so any that stays shuts the face, and limits the growth by assumption. A lack of deposition by the precursor alone, or a window's upper end, is therefore no sign that it's stable. RhCl3 (which is assumed to be as volatile as RhI3) leaves as fast as its vapour pressure in the model allows at 475 to 575 °C in rev-vdW-DF2; 550 to 650 °C in r²SCAN+rVV10; 525 to 650 °C in optB88-vdW. That rate is an upper bound, and the pressure can be several powers of ten off, so any etching, onset or end of growth there is unsure.", "rev-vdW-DF2": 0.0, "r²SCAN+rVV10": 0.0, "optB88-vdW": 0.0, "RPBE": 0.0}, {"member": "H2", "note": "The precursor's carbon has no sink in the model's main runs, so any that stays shuts the face, and limits the growth by assumption. A lack of deposition by the precursor alone, or a window's upper end, is therefore no sign that it's stable. RhCl3 (which is assumed to be as volatile as RhI3) leaves as fast as its vapour pressure in the model allows at 475 to 575 °C in rev-vdW-DF2; 550 to 650 °C in r²SCAN+rVV10; 525 to 650 °C in optB88-vdW. That rate is an upper bound, and the pressure can be several powers of ten off, so any etching, onset or end of growth there is unsure."}, {"member": "H2O", "note": "With shared crowding, 0 K. The precursor's carbon has no sink in the model's main runs, so any that stays shuts the face, and limits the growth by assumption. A lack of deposition by the precursor alone, or a window's upper end, is therefore no sign that it's stable. RhCl3 (which is assumed to be as volatile as RhI3) leaves as fast as its vapour pressure in the model allows at 475 to 575 °C in rev-vdW-DF2; 550 to 650 °C in r²SCAN+rVV10; 525 to 650 °C in optB88-vdW. That rate is an upper bound, and the pressure can be several powers of ten off, so any etching, onset or end of growth there is unsure. Near or below the simulated amounts of O*, DFT's layers rebuild the face or react, so their saturation is unsure, and a real face may go on reacting.", "RPBE": 0.0}, {"member": "HCOOH", "note": "With shared crowding, 0 K. The precursor's carbon has no sink in the model's main runs, so any that stays shuts the face, and limits the growth by assumption. A lack of deposition by the precursor alone, or a window's upper end, is therefore no sign that it's stable. RhCl3 (which is assumed to be as volatile as RhI3) leaves as fast as its vapour pressure in the model allows at 475 to 575 °C in rev-vdW-DF2; 550 to 650 °C in r²SCAN+rVV10; 525 to 650 °C in optB88-vdW. That rate is an upper bound, and the pressure can be several powers of ten off, so any etching, onset or end of growth there is unsure. ", "rev-vdW-DF2": 25.0, "optB88-vdW": 25.0, "RPBE": 0.0}, {"member": "N2H4", "note": "With shared crowding, 25 K. Its outcome depends on steps whose tops weren't found. The precursor's carbon has no sink in the model's main runs, so any that stays shuts the face, and limits the growth by assumption. A lack of deposition by the precursor alone, or a window's upper end, is therefore no sign that it's stable. RhCl3 (which is assumed to be as volatile as RhI3) leaves as fast as its vapour pressure in the model allows at 475 to 575 °C in rev-vdW-DF2; 550 to 650 °C in r²SCAN+rVV10; 525 to 650 °C in optB88-vdW. That rate is an upper bound, and the pressure can be several powers of ten off, so any etching, onset or end of growth there is unsure."}, {"member": "NH3", "note": "With shared crowding, 0 K. Its outcome depends on steps whose tops weren't found. The precursor's carbon has no sink in the model's main runs, so any that stays shuts the face, and limits the growth by assumption. A lack of deposition by the precursor alone, or a window's upper end, is therefore no sign that it's stable. RhCl3 (which is assumed to be as volatile as RhI3) leaves as fast as its vapour pressure in the model allows at 475 to 575 °C in rev-vdW-DF2; 550 to 650 °C in r²SCAN+rVV10; 525 to 650 °C in optB88-vdW. That rate is an upper bound, and the pressure can be several powers of ten off, so any etching, onset or end of growth there is unsure. Near or below the simulated amounts of N*, DFT's layers rebuild the face or react, so their saturation is unsure, and a real face may go on reacting.", "RPBE": 0.0}, {"member": "O2", "note": "The model keeps such atoms on top, for another dose to remove, so a real film may be less pure, or that solid. The precursor's carbon has no sink in the model's main runs, so any that stays shuts the face, and limits the growth by assumption. A lack of deposition by the precursor alone, or a window's upper end, is therefore no sign that it's stable. RhCl3 (which is assumed to be as volatile as RhI3) or RhO2 leaves as fast as its vapour pressure in the model allows at 475 to 575 °C in rev-vdW-DF2; 550 to 650 °C in r²SCAN+rVV10; 525 to 650 °C in optB88-vdW; 350 to 425 °C in RPBE. That rate is an upper bound, and the pressure can be several powers of ten off, so any etching, onset or end of growth there is unsure. Near or below the simulated amounts of O*, DFT's layers rebuild the face or react, so their saturation is unsure, and a real face may go on reacting."}, {"member": "O2 and then H2", "note": "The model keeps such atoms on top, for another dose to remove, so a real film may be less pure, or that solid. The precursor's carbon has no sink in the model's main runs, so any that stays shuts the face, and limits the growth by assumption. A lack of deposition by the precursor alone, or a window's upper end, is therefore no sign that it's stable. RhCl3 (which is assumed to be as volatile as RhI3) or RhO2 leaves as fast as its vapour pressure in the model allows at 475 to 575 °C in rev-vdW-DF2; 550 to 650 °C in r²SCAN+rVV10; 525 to 650 °C in optB88-vdW; 350 to 425 °C in RPBE. That rate is an upper bound, and the pressure can be several powers of ten off, so any etching, onset or end of growth there is unsure. Near or below the simulated amounts of O*, DFT's layers rebuild the face or react, so their saturation is unsure, and a real face may go on reacting."}, {"member": "O3", "note": "The model keeps such atoms on top, for another dose to remove, so a real film may be less pure, or that solid. The precursor's carbon has no sink in the model's main runs, so any that stays shuts the face, and limits the growth by assumption. A lack of deposition by the precursor alone, or a window's upper end, is therefore no sign that it's stable. RhCl3 (which is assumed to be as volatile as RhI3) or RhO2 leaves as fast as its vapour pressure in the model allows at 475 to 575 °C in rev-vdW-DF2; 550 to 650 °C in r²SCAN+rVV10; 525 to 650 °C in optB88-vdW; 350 to 450 °C in RPBE. That rate is an upper bound, and the pressure can be several powers of ten off, so any etching, onset or end of growth there is unsure. Near or below the simulated amounts of O*, DFT's layers rebuild the face or react, so their saturation is unsure, and a real face may go on reacting."}, {"member": "O3 and then H2", "note": "The model keeps such atoms on top, for another dose to remove, so a real film may be less pure, or that solid. The precursor's carbon has no sink in the model's main runs, so any that stays shuts the face, and limits the growth by assumption. A lack of deposition by the precursor alone, or a window's upper end, is therefore no sign that it's stable. RhCl3 (which is assumed to be as volatile as RhI3) or RhO2 leaves as fast as its vapour pressure in the model allows at 475 to 575 °C in rev-vdW-DF2; 550 to 650 °C in r²SCAN+rVV10; 525 to 650 °C in optB88-vdW; 350 to 450 °C in RPBE. That rate is an upper bound, and the pressure can be several powers of ten off, so any etching, onset or end of growth there is unsure. Near or below the simulated amounts of O*, DFT's layers rebuild the face or react, so their saturation is unsure, and a real face may go on reacting."}, {"member": "Si2H6", "note": "The precursor's carbon has no sink in the model's main runs, so any that stays shuts the face, and limits the growth by assumption. A lack of deposition by the precursor alone, or a window's upper end, is therefore no sign that it's stable. RhCl3 (which is assumed to be as volatile as RhI3) leaves as fast as its vapour pressure in the model allows at 475 to 575 °C in rev-vdW-DF2; 550 to 650 °C in r²SCAN+rVV10; 525 to 650 °C in optB88-vdW. That rate is an upper bound, and the pressure can be several powers of ten off, so any etching, onset or end of growth there is unsure. It may be saturated, since one layer of Si or B can reduce about 70. At 75 °C in optB88-vdW the cycles don't settle, but swing, and their mean is given. Such swings need the model's uniform layer, and may not be real.", "rev-vdW-DF2": 0.0, "r²SCAN+rVV10": 0.0, "optB88-vdW": 0.0, "RPBE": 0.0}, {"member": "SiH4", "note": "The precursor's carbon has no sink in the model's main runs, so any that stays shuts the face, and limits the growth by assumption. A lack of deposition by the precursor alone, or a window's upper end, is therefore no sign that it's stable. RhCl3 (which is assumed to be as volatile as RhI3) leaves as fast as its vapour pressure in the model allows at 475 to 575 °C in rev-vdW-DF2; 550 to 650 °C in r²SCAN+rVV10; 525 to 650 °C in optB88-vdW. That rate is an upper bound, and the pressure can be several powers of ten off, so any etching, onset or end of growth there is unsure. It may be saturated, since one layer of Si or B can reduce about 70. At 50 °C in RPBE the cycles don't settle, but swing, and their mean is given. Such swings need the model's uniform layer, and may not be real.", "rev-vdW-DF2": 0.0, "r²SCAN+rVV10": 0.0, "optB88-vdW": 0.0, "RPBE": 0.0}]}]}